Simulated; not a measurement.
{"title": "Diffusion of F through MoSi₂, as an interstitial", "series": ["F in silicides, between the sites", "Light impurities in MoSi₂, between the sites"], "method": "Plane-wave PAW DFT in VASP 6.6.1, in a neutral periodic cell of the ideal crystal, of fixed size, with no spin–orbit coupling. The supercells have no spin, though PBEsol tested the guest's main structures for a moment. The learned potentials PET-MAD-S 1.6 and PET-OMAD-S 1.0 proposed structures and shaped the optimiser's steps, and give none of the values. r²SCAN relaxed them with quicker settings: a coarse 2×2×2 k-mesh, a smearing of 0.2 eV, a cutoff of 400 eV, and softer PAW datasets, some with fewer semicore shells. Those also gave the guest's force constants, by central differences with the host held still. Its final energies are single points at 500 eV, with the recommended or harder datasets, on a 4×4×4 mesh in the coarse mesh's density (Harris's energy), extrapolated from a smearing of 0.1 eV to none. For those each structure was given any symmetry that it had within 0.1 Å, and stretched to those datasets' lattice, which was relaxed at 800 eV. r²SCAN+rVV10, PBEsol and RPBE gave single points at those structures on the coarse mesh, stretched to each one's own lattice (for r²SCAN+rVV10 only to first order, by the pressure), and take r²SCAN's correction for the mesh and its force constants. Each relaxed its own gases and elements.", "search": "Between them the potentials found 14 forms and tried 114 paths. r²SCAN's runs on those that could matter numbered 17 for single points, 4 for relaxations and 5 for searches for saddles. Each new saddle that converged was followed down to its ends. Twenty random cases were searched again, harder and from another seed but with the same potentials. They gave no path that was over 0.02 eV (1%) lower. The guest may push out a host atom that stays near, but the crystal has no other defect. In a real film, grain boundaries are often much faster than the lattice.", "definitions": "A migration barrier is the highest saddle of the lowest path found on which the guest can travel without end in those directions, over its lowest form. Directions are on the conventional cell's three axes. The diffusivity is a lone interstitial's, from harmonic transition-state theory for each hop found, summed over the crystal's network of them. It counts only the guest's own vibrations, and leaves out the host's, tunnelling, recrossing, expansion, melting and changes of phase. The theory fails where a barrier is under a few kT, and an error of 0.1 eV is 0.75 decades at 400 °C. The activation energy and D₀ are those of the tangent to ln D against 1/kT. The permeability is the interstitials' steady flux times a film's thickness, with 1 bar of each named gas on one side and no guest on the other. It assumes a dilute solution, surfaces in equilibrium with the gases, and that no compound of the guest forms, so under a reactive gas it's only a coefficient, to be scaled down to the guest's real activity. A relaxation volume is the defect's swelling of the crystal at a fixed shape: the rise in the cell's pressure times its volume, over the bulk modulus for an even scaling of the perfect crystal. A free crystal's can differ much where the crystal is anisotropic or its atoms shift under pressure, and a small one even in sign. The strain energy is roughly what the even swelling would release, and hasn't been taken off.", "known_errors": "We found no sound measurement for this sort of guest and host, so these values are unchecked. In tests, a still finer mesh moved barriers by up to 0.04 eV (3%) in eight cases, harder datasets at 600 eV by up to 0.01 eV (1%) in six, and a self-consistent density by as much in five. The fine mesh's own correction can be 0.2 eV (about 10%), so the path that the coarse one chose may not be quite the lowest. The cell's size wasn't tested. Relaxation volumes come from the coarse mesh, and were up to 12% off for five interstitials, and probably about 20% for copper's vacancy, though one doubtful test gave 50%. A hop that seemed to lie well under the highest had only one single point, which can miss its top.", "doubts": ["Some of these results are doubtful; see the notes after them."], "host": {"name": "MoSi₂", "structure": "tetragonal MoSi₂ type", "space_group": "I4/mmm (139)", "r²SCAN lattice constants, Å": [3.204, 3.204, 7.823], "r²SCAN bulk modulus, under a uniform stretch with no relaxation, GPa": 222, "supercell": "192 sites, about 15 Å or more from their images", "formation energy, eV per atom": {"r²SCAN": -0.46, "r²SCAN+rVV10": -0.49, "PBEsol": -0.6, "RPBE": -0.47}, "r²SCAN mean Bader charges, e": {"Mo": 0.13, "Si": -0.07}}, "traps": "In r²SCAN, the Mo vacancy binds this guest by 4.30 eV. In r²SCAN, the Si vacancy binds this guest by 4.18 eV. With vacancies in equilibrium, r²SCAN has at most about 10^-14 of the guests as interstitials at 400 °C. So a measured diffusivity would be that much lower, unless the guest moves faster with vacancies, which wasn't calculated. Such traps lower the effective diffusivity, but not the steady permeation by interstitials.", "values": {"migration barrier within the (0 0 1) plane, eV": {"static": {"r²SCAN": 0.56, "r²SCAN+rVV10": 0.54, "PBEsol": 0.37, "RPBE": 0.41}, "with zero-point energies": {"r²SCAN": 0.54, "r²SCAN+rVV10": 0.51, "PBEsol": 0.35, "RPBE": 0.39}}, "migration barrier in all three dimensions, eV": {"static": {"r²SCAN": 0.81, "r²SCAN+rVV10": 0.78, "PBEsol": 0.61, "RPBE": 0.62}, "with zero-point energies": {"r²SCAN": 0.79, "r²SCAN+rVV10": 0.77, "PBEsol": 0.59, "RPBE": 0.61}}, "agreement": "r²SCAN, r²SCAN+rVV10, PBEsol and RPBE put the lowest static barrier from 0.37 to 0.56 eV, a spread of 34% of r²SCAN's value. Only r²SCAN is at its own minimum and saddle, which may explain part of that.", "diffusivity in the fastest direction": {"direction, in r²SCAN at 400 °C": "within the (0 0 1) plane", "log₁₀ D, with D in m²/s": {"100 °C": {"r²SCAN": -13.9, "r²SCAN+rVV10": -13.5, "PBEsol": -11.5, "RPBE": -11.8}, "400 °C": {"r²SCAN": -10.6, "r²SCAN+rVV10": -10.4, "PBEsol": -9.3, "RPBE": -9.5}, "800 °C": {"r²SCAN": -9.1, "r²SCAN+rVV10": -9.0, "PBEsol": -8.3, "RPBE": -8.4}}, "activation energy at 400 °C, eV": {"r²SCAN": 0.55, "r²SCAN+rVV10": 0.52, "PBEsol": 0.36, "RPBE": 0.39}, "log₁₀ D₀ at 400 °C, with D₀ in m²/s": {"r²SCAN": -6.5, "r²SCAN+rVV10": -6.5, "PBEsol": -6.7, "RPBE": -6.6}}, "diffusivity in the slowest direction": {"direction, in r²SCAN at 400 °C": "along [0 0 1]", "log₁₀ D, with D in m²/s": {"100 °C": {"r²SCAN": -16.8, "r²SCAN+rVV10": -16.6, "PBEsol": -14.4, "RPBE": -14.4}, "400 °C": {"r²SCAN": -12.1, "r²SCAN+rVV10": -12.0, "PBEsol": -10.9, "RPBE": -10.9}, "800 °C": {"r²SCAN": -10.0, "r²SCAN+rVV10": -9.9, "PBEsol": -9.3, "RPBE": -9.3}}, "activation energy at 400 °C, eV": {"r²SCAN": 0.77, "r²SCAN+rVV10": 0.75, "PBEsol": 0.58, "RPBE": 0.58}, "log₁₀ D₀ at 400 °C, with D₀ in m²/s": {"r²SCAN": -6.3, "r²SCAN+rVV10": -6.4, "PBEsol": -6.5, "RPBE": -6.5}}, "log₁₀ of the permeability in the fastest direction, in atoms m⁻¹ s⁻¹": {"under F₂": {"100 °C": {"r²SCAN": -21.4, "r²SCAN+rVV10": -20.7, "PBEsol": -21.3, "RPBE": -25.0}, "400 °C": {"r²SCAN": -3.7, "r²SCAN+rVV10": -3.3, "PBEsol": -3.7, "RPBE": -5.7}, "800 °C": {"r²SCAN": 4.5, "r²SCAN+rVV10": 4.8, "PBEsol": 4.6, "RPBE": 3.3}}, "under HF and H₂": {"100 °C": {"r²SCAN": -58.8, "r²SCAN+rVV10": -58.1, "PBEsol": -58.4, "RPBE": -60.7}, "400 °C": {"r²SCAN": -24.6, "r²SCAN+rVV10": -24.2, "PBEsol": -24.4, "RPBE": -25.7}, "800 °C": {"r²SCAN": -8.7, "r²SCAN+rVV10": -8.4, "PBEsol": -8.5, "RPBE": -9.3}}}}, "the lowest form, in r²SCAN": {"form": "The guest lies 0.93 Å from the nearest site, which is one of Si.", "guest's nearest atoms' distances, Å": {"Si": [1.57], "Mo": [1.98]}, "guest's Bader charge, e": -0.97, "guest's Bader volume, Å³": 8.3, "quanta of the guest's vibrations, meV": [21, 21, 109], "relaxation volume, Å³": 16.2, "strain energy of the fixed cell, eV": 0.07, "atoms around the guest (x y z from it, Å)": "Si 0.00 0.00 1.57; Mo 0.00 0.00 -1.98; Si 1.73 -1.73 -0.43; Si 1.73 1.73 -0.43; Si -1.73 -1.73 -0.43; Si -1.73 1.73 -0.43; Mo 1.63 1.63 2.28; Mo -1.63 -1.63 2.28; Mo -1.63 1.63 2.28; Mo 1.63 -1.63 2.28; Si -3.16 0.00 0.94; Si 0.00 3.16 0.94; Si 3.16 0.00 0.94; Si 0.00 -3.16 0.94"}, "the highest saddle for travel within the (0 0 1) plane, in r²SCAN": {"on a hop in which": "the guest moves 1.86 Å", "form": "The guest lies 1.11 Å from the nearest site, which is one of Si.", "guest's nearest atoms' distances, Å": {"Si": [1.68, 1.89], "Mo": [2.09]}, "guest's Bader charge, e": -1.04, "guest's Bader volume, Å³": 8.0, "quanta of the guest's vibrations across the path, meV": [45, 62], "relaxation volume, Å³": 13.9, "strain energy of the fixed cell, eV": 0.05, "atoms around the guest (x y z from it, Å)": "Si -0.75 -1.50 0.00; Si 1.12 0.84 1.27; Mo 1.07 0.77 -1.62; Si -0.68 2.41 -0.23; Si -2.26 0.71 1.15; Si 2.61 -0.88 -0.23; Mo -0.70 -0.98 2.51; Mo -2.29 0.77 -1.53; Si -0.62 -0.85 -2.75; Si 1.03 -2.53 1.19; Mo 0.99 -2.53 -1.50; Mo -0.61 2.31 2.40; Si 2.57 2.31 -0.20"}, "the highest saddle for travel in all three dimensions, in r²SCAN": {"on a hop in which": "the guest moves 1.88 Å", "form": "The guest lies 1.51 Å from the nearest site, which is one of Si.", "guest's nearest atoms' distances, Å": {"Si": [1.92, 1.92], "Mo": [2.07, 2.07]}, "guest's Bader charge, e": -0.97, "guest's Bader volume, Å³": 8.0, "quanta of the guest's vibrations across the path, meV": [55, 67], "relaxation volume, Å³": 15.3, "strain energy of the fixed cell, eV": 0.06, "atoms around the guest (x y z from it, Å)": "Si 0.00 -1.26 1.46; Si 0.00 -1.26 -1.46; Mo 1.84 0.95 0.00; Mo -1.84 0.95 0.00; Si 0.00 2.44 1.28; Si 0.00 2.44 -1.28; Mo 1.64 -2.47 0.00; Mo -1.64 -2.47 0.00; Si 1.61 0.83 2.59; Si -1.61 0.83 2.59; Si 1.61 0.83 -2.59; Si -1.61 0.83 -2.59"}, "path": {"about": "These hops can be repeated without end, with any steps between forms that differ by under 0.35 Å, which are taken to have no barrier and aren't listed. Energies here are r²SCAN's with the quicker settings, which can be 0.1 eV or more off, over form A, which is the lowest. A form with no energy wasn't fully relaxed in DFT, and its shape may be a learned potential's.", "forms": {"A": {"energy, eV": 0.0, "form": "The guest lies 0.93 Å from the nearest site, which is one of Si.", "guest's nearest atoms' distances, Å": {"Si": [1.57], "Mo": [1.98]}}, "B": {"energy, eV": 0.14, "form": "The guest lies 1.07 Å from the nearest site, which is one of Si.", "guest's nearest atoms' distances, Å": {"Si": [1.71], "Mo": [2.11, 2.11]}}}, "hops": [{"from": "A", "to": "B", "in which": "the guest moves 1.86 Å", "top, eV": 0.59}, {"from": "B", "to": "A", "in which": "the guest moves 1.86 Å", "top, eV": 0.59}]}, "notes_on_the_results": {"doubts": ["Vacancies' energies converge slowly with the cell's size in MoSi₂ and WSi₂. "]}, "run_times": ["a perfect crystal, relaxed in r²SCAN in VASP, 4 runs (1 to 3 atoms): 74 to 603 s each on 32 vCPUs (AMD EPYC, Intel Xeon).", "a perfect crystal, relaxed in PBEsol in VASP, 3 runs (1 to 3 atoms): 35 to 330 s each on 32 vCPUs (AMD EPYC).", "a perfect crystal, relaxed in RPBE in VASP, 3 runs (1 to 3 atoms): 33 to 336 s each on 32 vCPUs (AMD EPYC, Intel Xeon).", "a perfect crystal, relaxed in r²SCAN+rVV10 in VASP, 3 runs (1 to 3 atoms): 50 to 656 s each on 32 vCPUs (AMD EPYC).", "a reference gas, relaxed in r²SCAN in VASP, with its vibrations, 3 runs (2 atoms): 197 to 355 s each on 16 vCPUs (AMD EPYC, Intel Xeon).", "a reference gas, relaxed in PBEsol in VASP, with its vibrations, 3 runs (2 atoms): 142 to 195 s each on 16 vCPUs (AMD EPYC, Intel Xeon).", "a reference gas, relaxed in RPBE in VASP, with its vibrations, 3 runs (2 atoms): 90 to 153 s each on 16 vCPUs (AMD EPYC).", "a reference gas, relaxed in r²SCAN+rVV10 in VASP, with its vibrations, 3 runs (2 atoms): 550 to 829 s each on 16 vCPUs (AMD EPYC).", "single points in r²SCAN and r²SCAN+rVV10 in VASP, with Bader charges by critic2, and r²SCAN's levels on the fine mesh, 6 runs (192 to 193 atoms): 5,905 to 14,852 s each on 32 vCPUs (AMD EPYC, Intel Xeon).", "a PBEsol single point in VASP, on the coarse mesh, 6 runs (192 to 193 atoms): 1,599 to 2,551 s each on 16 vCPUs (AMD EPYC).", "a RPBE single point in VASP, on the coarse mesh, 6 runs (192 to 193 atoms): 1,788 to 2,869 s each on 16 vCPUs (AMD EPYC).", "a search for forms and paths with the learned potential PET-MAD-S 1.6, which only proposes structures (193 atoms): 2,573 s on 8 vCPUs (Intel Xeon).", "a search for forms and paths with the learned potential PET-OMAD-S 1.0, which only proposes structures (193 atoms): 2,297 s on 8 vCPUs (AMD EPYC).", "the choice of the next runs, with any further paths from the learned potential PET-MAD-S 1.6, 5 runs: 1 to 3 s each on 4 vCPUs (AMD EPYC, Intel Xeon).", "a r²SCAN single point in VASP, to screen a proposed structure, 17 runs (193 atoms): 1,368 to 4,494 s each on 16 vCPUs (AMD EPYC, Intel Xeon).", "a r²SCAN relaxation in VASP, with the guest's force constants, 4 runs (193 atoms): 6,165 to 15,188 s each on 32 vCPUs (AMD EPYC, Intel Xeon).", "a r²SCAN search for a saddle in VASP, with the guest's force constants and a descent to its ends, 4 runs (193 atoms): 11,456 to 30,378 s each on 32 vCPUs (AMD EPYC, Intel Xeon).", "a r²SCAN search for a saddle in VASP, from an elastic band, with the guest's force constants and a descent to its ends (193 atoms): 55,200 s on 32 vCPUs (AMD EPYC).", "PBEsol single points in VASP, with and without spin, 2 runs (193 atoms): 4,450 to 8,224 s each on 16 vCPUs (AMD EPYC, Intel Xeon)."]}